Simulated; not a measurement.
{"series": "Thermal ALD from Co(EtCp)2 and Si3H8", "what_changes": "the film or its face", "about": "These values are gathered from the members' own records, and the series may have further members that aren't given here. A pair of members is compared in the methods that have both. The methods disagree on it if two put it in opposite orders, each by more than any stated margin, and it's otherwise too close to tell if one is within that margin. Signs are counted likewise. A percentage is null where the mean size is within the margin. Agreement between methods doesn't show that they're right.", "quantities": [{"quantity": "the lowest temperature at which the precursor by itself goes on depositing its metal, or a carbide, nitride, oxide or phosphide of it, in K", "methods_and_checks": ["Our own mean-field simulations of thermal ALD on one face of the film, every 25 °C from 50 to 650 °C, with rate constants from plane-wave DFT: rev-vdW-DF2's structures and vibrations, and each functional's single points. Doses are 10 Pa of the precursor for 2 s and 100 Pa of each co-reactant for 10 s. optB88-vdW is close kin to rev-vdW-DF2, and RPBE has no dispersion, which can give a molecule a false barrier to landing. The model has only the film's own surface and buries free carbon only where a quantity says so, so it can miss the decomposition that ends a real window. It assumes that by-products never return, so that an uphill cycle can run, that a dose of Si or B limits itself, and that just one layer of a compound film can react in a cycle, and mixes freely. It also assumes that H and a co-reactant's own species don't crowd the precursor's, though in DFT's layers they do. Many windows rest on that, so a note gives rev-vdW-DF2's value with shared crowding where it differs. Each cycle has its own list of steps, whose choice can change a carbon-bearing precursor's growth hundreds of times, and decide whether there is any. A full layer can jam, since a step's products need their whole size in it, which can give a false lack of growth. Growth can be very sensitive to those sizes: making one residue 7% smaller cut one cycle's a hundredfold, and giving fragments that differ only in H their own sizes, in place of one, moved some onsets by over 200 K, in several functionals alike. Growth counts as the film's where it's near its composition, the precursor doesn't go on depositing with its residues, and no one foreign solid stays favoured, with over one atom a nm² of its foreign elements on the face, through all the doses (in unlimited growth, the precursor's) of the last cycle, or of most of the last ones where they swing. One usually is after some dose, so a real film may be impure. Growth doesn't count as self-limited where a longer dose of the precursor, or of a co-reactant with Al or Zn, was found to raise the deposit steeply, to several layers. All four functionals put every checked deposition from a halide, a carbonyl or RuO4 too far uphill, by about half of its enthalpy's mean size, so a lack of growth, or etching, may be false even where they agree. This model missed our pass mark against published processes (70% of each outcome right, and temperatures within 50 K, better than guessing their median and 75% in order). So did an earlier version, whose cases guided its changes. It ran at its own doses, on flat faces, and is fitted to no case, but wasn't built blind to any. Growth counted, self-limited or not, at any temperature that the paper tried, unless one foreign solid stayed favoured. The figures are rev-vdW-DF2's. Its new cases are too few for a pass. Of 6 processes that grew the metal, it grew it in 3, but all of those are just old cases with one more dose. In 6 that grew an oxide or a nitride, it grew no metal, but nothing else either. For 7 precursors, its temperatures of decomposition were a mean 219 K from the published ones (42% of the absolute temperature; +162 K with its sign), or 120 K (23%; +40 K) if their carbon can become graphite, against 85 K for guessing their median. Many of the published ones are only upper bounds, and one is disputed. On the old cases, which are no test of the changes, it grew the metal in 19 of the 24 that did (RPBE in 4, and rev-vdW-DF2 in 2 if every adsorbate crowds every other), and wrongly in 3 of the 11 that didn't. It was off by 78 K (16%; +58 K) in 18 lowest reported temperatures of growth, against 47 K for guessing, and by 267 K (50%; +255 K) in 8 of decomposition, or 126 K (24%; +37 K) with graphite, against 86 K. Temperatures outside 50 to 650 °C count as those ends, and without graphite 9 of the 15 precursors didn't decompose below 650 °C. Most of the processes that grew the metal burn the ligands of Ru, Rh or Ir, and none confirms the model's growth from a chloride, or of a silicide or an aluminide. The model also missed our pass mark on published processes for Co, Cu, Ni, Pt, W and four nitrides, with no silicide or aluminide among them. They were listed beforehand, but the model was then changed after runs on closely related cycles, and a few weren't calculated. In rev-vdW-DF2 it grew the metal in 13 of 15 that did (7 if every adsorbate crowds every other, and 4 in RPBE), though two of those were only a Cu precursor's own decomposition. The count stayed at 13 until more of nitrogen's steps were added, which made it 14, but that came after these results had been seen, so the gain is no test. It grew the metal in just 2 of 12 more that had been set aside as poorer tests. It grew a conducting nitride in 2 of 10 that did, and only from 450 °C. Of 28 that gave an oxide, another nitride or nothing, it wrongly grew the conductor in 11 (4 with that crowding), and nothing in 14. With O₂ or O₃ as the only co-reactant, all 12 processes of Co, Cu, Ni and W really gave oxides, but it gave the metal in 7. It was off by a mean 122 K (23% of the absolute temperature; +89 K with its sign) in 11 lowest reported temperatures of growth, most of all on the nitrides, against 79 K for guessing their median. In 11 temperatures of decomposition, many only bounds and none on Cu or Ni, it was off by 264 K (51%; +264 K), or 135 K (26%; +84 K) with graphite, against 66 K. Those figures count as 650 °C the 2 that didn't grow below that, and the 7 that didn't decompose (1 with graphite)."], "members": [{"member": "CoSi₂(110)", "note": "No temperature can be given in rev-vdW-DF2, r²SCAN+rVV10 and RPBE. Any metal from the precursor by itself grows at this compound face's rates, though it would soon cover the face, so such growth may be false. The precursor's carbon has no sink in the model's main runs, so any that stays shuts the face, and limits the growth by assumption. A lack of deposition by the precursor alone, or a window's upper end, is therefore no sign that it's stable. In the other limit, if its carbon can also become graphite with no barrier, which may be too easy, the precursor alone first goes on depositing at 400 °C in rev-vdW-DF2. Only bare C atoms and chains become graphite, so any other fragments can jam the face, and delay that by over 100 K.", "optB88-vdW": 798.0}, {"member": "CoSi₂(111)", "note": "No temperature can be given in RPBE. With shared crowding, 698 K. Any metal from the precursor by itself grows at this compound face's rates, though it would soon cover the face, so such growth may be false. The precursor's carbon has no sink in the model's main runs, so any that stays shuts the face, and limits the growth by assumption. A lack of deposition by the precursor alone, or a window's upper end, is therefore no sign that it's stable. In the other limit, if its carbon can also become graphite with no barrier, which may be too easy, the precursor alone first goes on depositing at 350 °C in rev-vdW-DF2. Only bare C atoms and chains become graphite, so any other fragments can jam the face, and delay that by over 100 K.", "rev-vdW-DF2": 723.0, "r²SCAN+rVV10": 873.0, "optB88-vdW": 648.0}]}, {"quantity": "the lowest temperature at which one dose of the precursor by itself leaves a C atom a nm² in broken ligands, in K", "methods_and_checks": ["Our own mean-field simulations of thermal ALD on one face of the film, every 25 °C from 50 to 650 °C, with rate constants from plane-wave DFT: rev-vdW-DF2's structures and vibrations, and each functional's single points. Doses are 10 Pa of the precursor for 2 s and 100 Pa of each co-reactant for 10 s. optB88-vdW is close kin to rev-vdW-DF2, and RPBE has no dispersion, which can give a molecule a false barrier to landing. The model has only the film's own surface and buries free carbon only where a quantity says so, so it can miss the decomposition that ends a real window. It assumes that by-products never return, so that an uphill cycle can run, that a dose of Si or B limits itself, and that just one layer of a compound film can react in a cycle, and mixes freely. It also assumes that H and a co-reactant's own species don't crowd the precursor's, though in DFT's layers they do. Many windows rest on that, so a note gives rev-vdW-DF2's value with shared crowding where it differs. Each cycle has its own list of steps, whose choice can change a carbon-bearing precursor's growth hundreds of times, and decide whether there is any. A full layer can jam, since a step's products need their whole size in it, which can give a false lack of growth. Growth can be very sensitive to those sizes: making one residue 7% smaller cut one cycle's a hundredfold, and giving fragments that differ only in H their own sizes, in place of one, moved some onsets by over 200 K, in several functionals alike. Growth counts as the film's where it's near its composition, the precursor doesn't go on depositing with its residues, and no one foreign solid stays favoured, with over one atom a nm² of its foreign elements on the face, through all the doses (in unlimited growth, the precursor's) of the last cycle, or of most of the last ones where they swing. One usually is after some dose, so a real film may be impure. Growth doesn't count as self-limited where a longer dose of the precursor, or of a co-reactant with Al or Zn, was found to raise the deposit steeply, to several layers. All four functionals put every checked deposition from a halide, a carbonyl or RuO4 too far uphill, by about half of its enthalpy's mean size, so a lack of growth, or etching, may be false even where they agree. This model missed our pass mark against published processes (70% of each outcome right, and temperatures within 50 K, better than guessing their median and 75% in order). So did an earlier version, whose cases guided its changes. It ran at its own doses, on flat faces, and is fitted to no case, but wasn't built blind to any. Growth counted, self-limited or not, at any temperature that the paper tried, unless one foreign solid stayed favoured. The figures are rev-vdW-DF2's. Its new cases are too few for a pass. Of 6 processes that grew the metal, it grew it in 3, but all of those are just old cases with one more dose. In 6 that grew an oxide or a nitride, it grew no metal, but nothing else either. For 7 precursors, its temperatures of decomposition were a mean 219 K from the published ones (42% of the absolute temperature; +162 K with its sign), or 120 K (23%; +40 K) if their carbon can become graphite, against 85 K for guessing their median. Many of the published ones are only upper bounds, and one is disputed. On the old cases, which are no test of the changes, it grew the metal in 19 of the 24 that did (RPBE in 4, and rev-vdW-DF2 in 2 if every adsorbate crowds every other), and wrongly in 3 of the 11 that didn't. It was off by 78 K (16%; +58 K) in 18 lowest reported temperatures of growth, against 47 K for guessing, and by 267 K (50%; +255 K) in 8 of decomposition, or 126 K (24%; +37 K) with graphite, against 86 K. Temperatures outside 50 to 650 °C count as those ends, and without graphite 9 of the 15 precursors didn't decompose below 650 °C. Most of the processes that grew the metal burn the ligands of Ru, Rh or Ir, and none confirms the model's growth from a chloride, or of a silicide or an aluminide. The model also missed our pass mark on published processes for Co, Cu, Ni, Pt, W and four nitrides, with no silicide or aluminide among them. They were listed beforehand, but the model was then changed after runs on closely related cycles, and a few weren't calculated. In rev-vdW-DF2 it grew the metal in 13 of 15 that did (7 if every adsorbate crowds every other, and 4 in RPBE), though two of those were only a Cu precursor's own decomposition. The count stayed at 13 until more of nitrogen's steps were added, which made it 14, but that came after these results had been seen, so the gain is no test. It grew the metal in just 2 of 12 more that had been set aside as poorer tests. It grew a conducting nitride in 2 of 10 that did, and only from 450 °C. Of 28 that gave an oxide, another nitride or nothing, it wrongly grew the conductor in 11 (4 with that crowding), and nothing in 14. With O₂ or O₃ as the only co-reactant, all 12 processes of Co, Cu, Ni and W really gave oxides, but it gave the metal in 7. It was off by a mean 122 K (23% of the absolute temperature; +89 K with its sign) in 11 lowest reported temperatures of growth, most of all on the nitrides, against 79 K for guessing their median. In 11 temperatures of decomposition, many only bounds and none on Cu or Ni, it was off by 264 K (51%; +264 K), or 135 K (26%; +84 K) with graphite, against 66 K. Those figures count as 650 °C the 2 that didn't grow below that, and the 7 that didn't decompose (1 with graphite)."], "members": [{"member": "CoSi₂(110)", "note": "None up to 923 K in RPBE. Perhaps lower in rev-vdW-DF2, r²SCAN+rVV10 and optB88-vdW. Any metal from the precursor by itself grows at this compound face's rates, though it would soon cover the face, so such growth may be false. The precursor's carbon has no sink in the model's main runs, so any that stays shuts the face, and limits the growth by assumption. A lack of deposition by the precursor alone, or a window's upper end, is therefore no sign that it's stable. In the other limit, if its carbon can also become graphite with no barrier, which may be too easy, the precursor alone first goes on depositing at 400 °C in rev-vdW-DF2. Only bare C atoms and chains become graphite, so any other fragments can jam the face, and delay that by over 100 K.", "rev-vdW-DF2": 323.0, "r²SCAN+rVV10": 323.0, "optB88-vdW": 323.0}, {"member": "CoSi₂(111)", "note": "None up to 923 K in RPBE. Any metal from the precursor by itself grows at this compound face's rates, though it would soon cover the face, so such growth may be false. The precursor's carbon has no sink in the model's main runs, so any that stays shuts the face, and limits the growth by assumption. A lack of deposition by the precursor alone, or a window's upper end, is therefore no sign that it's stable. In the other limit, if its carbon can also become graphite with no barrier, which may be too easy, the precursor alone first goes on depositing at 350 °C in rev-vdW-DF2. Only bare C atoms and chains become graphite, so any other fragments can jam the face, and delay that by over 100 K.", "rev-vdW-DF2": 398.0, "r²SCAN+rVV10": 423.0, "optB88-vdW": 423.0}], "agreement": {"margin": 25.0, "all methods": {"on_each_member's_sign": {"agree": 2, "disagree": 0}, "on_each_pair's_order": {"agree": 1, "disagree": 0}}, "r²SCAN+rVV10 against rev-vdW-DF2": {"on_each_member's_sign": {"agree": 2, "disagree": 0}, "on_each_pair's_order": {"agree": 1, "disagree": 0}, "mean_difference": 12.5, "mean_absolute_difference_as_percent_of_the_mean_size": 3.5, "mean_absolute_difference_in_changes_between_members_as_percent_of_their_mean_size": 33.3}, "optB88-vdW against rev-vdW-DF2": {"on_each_member's_sign": {"agree": 2, "disagree": 0}, "on_each_pair's_order": {"agree": 1, "disagree": 0}, "mean_difference": 12.5, "mean_absolute_difference_as_percent_of_the_mean_size": 3.5, "mean_absolute_difference_in_changes_between_members_as_percent_of_their_mean_size": 33.3}}}, {"quantity": "the lowest temperature at which the precursor by itself goes on depositing if its carbon can also become graphite with no barrier, in K", "methods_and_checks": ["Our own mean-field simulations of thermal ALD on one face of the film, every 25 °C from 50 to 650 °C, with rate constants from plane-wave DFT: rev-vdW-DF2's structures and vibrations, and each functional's single points. Doses are 10 Pa of the precursor for 2 s and 100 Pa of each co-reactant for 10 s. optB88-vdW is close kin to rev-vdW-DF2, and RPBE has no dispersion, which can give a molecule a false barrier to landing. The model has only the film's own surface and buries free carbon only where a quantity says so, so it can miss the decomposition that ends a real window. It assumes that by-products never return, so that an uphill cycle can run, that a dose of Si or B limits itself, and that just one layer of a compound film can react in a cycle, and mixes freely. It also assumes that H and a co-reactant's own species don't crowd the precursor's, though in DFT's layers they do. Many windows rest on that, so a note gives rev-vdW-DF2's value with shared crowding where it differs. Each cycle has its own list of steps, whose choice can change a carbon-bearing precursor's growth hundreds of times, and decide whether there is any. A full layer can jam, since a step's products need their whole size in it, which can give a false lack of growth. Growth can be very sensitive to those sizes: making one residue 7% smaller cut one cycle's a hundredfold, and giving fragments that differ only in H their own sizes, in place of one, moved some onsets by over 200 K, in several functionals alike. Growth counts as the film's where it's near its composition, the precursor doesn't go on depositing with its residues, and no one foreign solid stays favoured, with over one atom a nm² of its foreign elements on the face, through all the doses (in unlimited growth, the precursor's) of the last cycle, or of most of the last ones where they swing. One usually is after some dose, so a real film may be impure. Growth doesn't count as self-limited where a longer dose of the precursor, or of a co-reactant with Al or Zn, was found to raise the deposit steeply, to several layers. All four functionals put every checked deposition from a halide, a carbonyl or RuO4 too far uphill, by about half of its enthalpy's mean size, so a lack of growth, or etching, may be false even where they agree. This model missed our pass mark against published processes (70% of each outcome right, and temperatures within 50 K, better than guessing their median and 75% in order). So did an earlier version, whose cases guided its changes. It ran at its own doses, on flat faces, and is fitted to no case, but wasn't built blind to any. Growth counted, self-limited or not, at any temperature that the paper tried, unless one foreign solid stayed favoured. The figures are rev-vdW-DF2's. Its new cases are too few for a pass. Of 6 processes that grew the metal, it grew it in 3, but all of those are just old cases with one more dose. In 6 that grew an oxide or a nitride, it grew no metal, but nothing else either. For 7 precursors, its temperatures of decomposition were a mean 219 K from the published ones (42% of the absolute temperature; +162 K with its sign), or 120 K (23%; +40 K) if their carbon can become graphite, against 85 K for guessing their median. Many of the published ones are only upper bounds, and one is disputed. On the old cases, which are no test of the changes, it grew the metal in 19 of the 24 that did (RPBE in 4, and rev-vdW-DF2 in 2 if every adsorbate crowds every other), and wrongly in 3 of the 11 that didn't. It was off by 78 K (16%; +58 K) in 18 lowest reported temperatures of growth, against 47 K for guessing, and by 267 K (50%; +255 K) in 8 of decomposition, or 126 K (24%; +37 K) with graphite, against 86 K. Temperatures outside 50 to 650 °C count as those ends, and without graphite 9 of the 15 precursors didn't decompose below 650 °C. Most of the processes that grew the metal burn the ligands of Ru, Rh or Ir, and none confirms the model's growth from a chloride, or of a silicide or an aluminide. The model also missed our pass mark on published processes for Co, Cu, Ni, Pt, W and four nitrides, with no silicide or aluminide among them. They were listed beforehand, but the model was then changed after runs on closely related cycles, and a few weren't calculated. In rev-vdW-DF2 it grew the metal in 13 of 15 that did (7 if every adsorbate crowds every other, and 4 in RPBE), though two of those were only a Cu precursor's own decomposition. The count stayed at 13 until more of nitrogen's steps were added, which made it 14, but that came after these results had been seen, so the gain is no test. It grew the metal in just 2 of 12 more that had been set aside as poorer tests. It grew a conducting nitride in 2 of 10 that did, and only from 450 °C. Of 28 that gave an oxide, another nitride or nothing, it wrongly grew the conductor in 11 (4 with that crowding), and nothing in 14. With O₂ or O₃ as the only co-reactant, all 12 processes of Co, Cu, Ni and W really gave oxides, but it gave the metal in 7. It was off by a mean 122 K (23% of the absolute temperature; +89 K with its sign) in 11 lowest reported temperatures of growth, most of all on the nitrides, against 79 K for guessing their median. In 11 temperatures of decomposition, many only bounds and none on Cu or Ni, it was off by 264 K (51%; +264 K), or 135 K (26%; +84 K) with graphite, against 66 K. Those figures count as 650 °C the 2 that didn't grow below that, and the 7 that didn't decompose (1 with graphite)."], "members": [{"member": "CoSi₂(110)", "note": "No temperature can be given in RPBE. With shared crowding, none. Any metal from the precursor by itself grows at this compound face's rates, though it would soon cover the face, so such growth may be false. The precursor's carbon has no sink in the model's main runs, so any that stays shuts the face, and limits the growth by assumption. A lack of deposition by the precursor alone, or a window's upper end, is therefore no sign that it's stable. In the other limit, if its carbon can also become graphite with no barrier, which may be too easy, the precursor alone first goes on depositing at 400 °C in rev-vdW-DF2. Only bare C atoms and chains become graphite, so any other fragments can jam the face, and delay that by over 100 K.", "rev-vdW-DF2": 673.0, "r²SCAN+rVV10": 648.0, "optB88-vdW": 698.0}, {"member": "CoSi₂(111)", "note": "No temperature can be given in RPBE. With shared crowding, none. Any metal from the precursor by itself grows at this compound face's rates, though it would soon cover the face, so such growth may be false. The precursor's carbon has no sink in the model's main runs, so any that stays shuts the face, and limits the growth by assumption. A lack of deposition by the precursor alone, or a window's upper end, is therefore no sign that it's stable. In the other limit, if its carbon can also become graphite with no barrier, which may be too easy, the precursor alone first goes on depositing at 350 °C in rev-vdW-DF2. Only bare C atoms and chains become graphite, so any other fragments can jam the face, and delay that by over 100 K.", "rev-vdW-DF2": 623.0, "r²SCAN+rVV10": 623.0, "optB88-vdW": 573.0}], "agreement": {"margin": 25.0, "all methods": {"on_each_member's_sign": {"agree": 2, "disagree": 0}, "on_each_pair's_order": {"agree": 0, "disagree": 0, "too_close_to_tell": 1}}, "r²SCAN+rVV10 against rev-vdW-DF2": {"on_each_member's_sign": {"agree": 2, "disagree": 0}, "on_each_pair's_order": {"agree": 0, "disagree": 0, "too_close_to_tell": 1}, "mean_difference": -12.5, "mean_absolute_difference_as_percent_of_the_mean_size": 1.9, "mean_absolute_difference_in_changes_between_members_as_percent_of_their_mean_size": 50.0}, "optB88-vdW against rev-vdW-DF2": {"on_each_member's_sign": {"agree": 2, "disagree": 0}, "on_each_pair's_order": {"agree": 1, "disagree": 0}, "mean_difference": -12.5, "mean_absolute_difference_as_percent_of_the_mean_size": 5.8, "mean_absolute_difference_in_changes_between_members_as_percent_of_their_mean_size": 150.0}}}, {"quantity": "the width of the film's window of self-limited growth up to 400 °C, in K (25 for each temperature in it)", "methods_and_checks": ["Our own mean-field simulations of thermal ALD on one face of the film, every 25 °C from 50 to 650 °C, with rate constants from plane-wave DFT: rev-vdW-DF2's structures and vibrations, and each functional's single points. Doses are 10 Pa of the precursor for 2 s and 100 Pa of each co-reactant for 10 s. optB88-vdW is close kin to rev-vdW-DF2, and RPBE has no dispersion, which can give a molecule a false barrier to landing. The model has only the film's own surface and buries free carbon only where a quantity says so, so it can miss the decomposition that ends a real window. It assumes that by-products never return, so that an uphill cycle can run, that a dose of Si or B limits itself, and that just one layer of a compound film can react in a cycle, and mixes freely. It also assumes that H and a co-reactant's own species don't crowd the precursor's, though in DFT's layers they do. Many windows rest on that, so a note gives rev-vdW-DF2's value with shared crowding where it differs. Each cycle has its own list of steps, whose choice can change a carbon-bearing precursor's growth hundreds of times, and decide whether there is any. A full layer can jam, since a step's products need their whole size in it, which can give a false lack of growth. Growth can be very sensitive to those sizes: making one residue 7% smaller cut one cycle's a hundredfold, and giving fragments that differ only in H their own sizes, in place of one, moved some onsets by over 200 K, in several functionals alike. Growth counts as the film's where it's near its composition, the precursor doesn't go on depositing with its residues, and no one foreign solid stays favoured, with over one atom a nm² of its foreign elements on the face, through all the doses (in unlimited growth, the precursor's) of the last cycle, or of most of the last ones where they swing. One usually is after some dose, so a real film may be impure. Growth doesn't count as self-limited where a longer dose of the precursor, or of a co-reactant with Al or Zn, was found to raise the deposit steeply, to several layers. All four functionals put every checked deposition from a halide, a carbonyl or RuO4 too far uphill, by about half of its enthalpy's mean size, so a lack of growth, or etching, may be false even where they agree. This model missed our pass mark against published processes (70% of each outcome right, and temperatures within 50 K, better than guessing their median and 75% in order). So did an earlier version, whose cases guided its changes. It ran at its own doses, on flat faces, and is fitted to no case, but wasn't built blind to any. Growth counted, self-limited or not, at any temperature that the paper tried, unless one foreign solid stayed favoured. The figures are rev-vdW-DF2's. Its new cases are too few for a pass. Of 6 processes that grew the metal, it grew it in 3, but all of those are just old cases with one more dose. In 6 that grew an oxide or a nitride, it grew no metal, but nothing else either. For 7 precursors, its temperatures of decomposition were a mean 219 K from the published ones (42% of the absolute temperature; +162 K with its sign), or 120 K (23%; +40 K) if their carbon can become graphite, against 85 K for guessing their median. Many of the published ones are only upper bounds, and one is disputed. On the old cases, which are no test of the changes, it grew the metal in 19 of the 24 that did (RPBE in 4, and rev-vdW-DF2 in 2 if every adsorbate crowds every other), and wrongly in 3 of the 11 that didn't. It was off by 78 K (16%; +58 K) in 18 lowest reported temperatures of growth, against 47 K for guessing, and by 267 K (50%; +255 K) in 8 of decomposition, or 126 K (24%; +37 K) with graphite, against 86 K. Temperatures outside 50 to 650 °C count as those ends, and without graphite 9 of the 15 precursors didn't decompose below 650 °C. Most of the processes that grew the metal burn the ligands of Ru, Rh or Ir, and none confirms the model's growth from a chloride, or of a silicide or an aluminide. The model also missed our pass mark on published processes for Co, Cu, Ni, Pt, W and four nitrides, with no silicide or aluminide among them. They were listed beforehand, but the model was then changed after runs on closely related cycles, and a few weren't calculated. In rev-vdW-DF2 it grew the metal in 13 of 15 that did (7 if every adsorbate crowds every other, and 4 in RPBE), though two of those were only a Cu precursor's own decomposition. The count stayed at 13 until more of nitrogen's steps were added, which made it 14, but that came after these results had been seen, so the gain is no test. It grew the metal in just 2 of 12 more that had been set aside as poorer tests. It grew a conducting nitride in 2 of 10 that did, and only from 450 °C. Of 28 that gave an oxide, another nitride or nothing, it wrongly grew the conductor in 11 (4 with that crowding), and nothing in 14. With O₂ or O₃ as the only co-reactant, all 12 processes of Co, Cu, Ni and W really gave oxides, but it gave the metal in 7. It was off by a mean 122 K (23% of the absolute temperature; +89 K with its sign) in 11 lowest reported temperatures of growth, most of all on the nitrides, against 79 K for guessing their median. In 11 temperatures of decomposition, many only bounds and none on Cu or Ni, it was off by 264 K (51%; +264 K), or 135 K (26%; +84 K) with graphite, against 66 K. Those figures count as 650 °C the 2 that didn't grow below that, and the 7 that didn't decompose (1 with graphite)."], "members": [{"member": "CoSi₂(110)", "note": "Any metal from the precursor by itself grows at this compound face's rates, though it would soon cover the face, so such growth may be false. The precursor's carbon has no sink in the model's main runs, so any that stays shuts the face, and limits the growth by assumption. A lack of deposition by the precursor alone, or a window's upper end, is therefore no sign that it's stable. In the other limit, if its carbon can also become graphite with no barrier, which may be too easy, the precursor alone first goes on depositing at 400 °C in rev-vdW-DF2. Only bare C atoms and chains become graphite, so any other fragments can jam the face, and delay that by over 100 K.", "rev-vdW-DF2": 0.0, "r²SCAN+rVV10": 0.0, "optB88-vdW": 0.0, "RPBE": 0.0}, {"member": "CoSi₂(111)", "note": "Any metal from the precursor by itself grows at this compound face's rates, though it would soon cover the face, so such growth may be false. The precursor's carbon has no sink in the model's main runs, so any that stays shuts the face, and limits the growth by assumption. A lack of deposition by the precursor alone, or a window's upper end, is therefore no sign that it's stable. In the other limit, if its carbon can also become graphite with no barrier, which may be too easy, the precursor alone first goes on depositing at 350 °C in rev-vdW-DF2. Only bare C atoms and chains become graphite, so any other fragments can jam the face, and delay that by over 100 K.", "rev-vdW-DF2": 0.0, "r²SCAN+rVV10": 0.0, "optB88-vdW": 0.0, "RPBE": 0.0}], "agreement": {"margin": 25.0, "all methods but RPBE": {"on_each_member's_sign": {"agree": 0, "disagree": 0, "too_close_to_tell": 2}, "on_each_pair's_order": {"agree": 0, "disagree": 0, "too_close_to_tell": 1}}, "all methods": {"on_each_member's_sign": {"agree": 0, "disagree": 0, "too_close_to_tell": 2}, "on_each_pair's_order": {"agree": 0, "disagree": 0, "too_close_to_tell": 1}}, "r²SCAN+rVV10 against rev-vdW-DF2": {"on_each_member's_sign": {"agree": 0, "disagree": 0, "too_close_to_tell": 2}, "on_each_pair's_order": {"agree": 0, "disagree": 0, "too_close_to_tell": 1}, "mean_difference": 0.0, "mean_absolute_difference_as_percent_of_the_mean_size": null, "mean_absolute_difference_in_changes_between_members_as_percent_of_their_mean_size": null}, "optB88-vdW against rev-vdW-DF2": {"on_each_member's_sign": {"agree": 0, "disagree": 0, "too_close_to_tell": 2}, "on_each_pair's_order": {"agree": 0, "disagree": 0, "too_close_to_tell": 1}, "mean_difference": 0.0, "mean_absolute_difference_as_percent_of_the_mean_size": null, "mean_absolute_difference_in_changes_between_members_as_percent_of_their_mean_size": null}, "RPBE against rev-vdW-DF2": {"on_each_member's_sign": {"agree": 0, "disagree": 0, "too_close_to_tell": 2}, "on_each_pair's_order": {"agree": 0, "disagree": 0, "too_close_to_tell": 1}, "mean_difference": 0.0, "mean_absolute_difference_as_percent_of_the_mean_size": null, "mean_absolute_difference_in_changes_between_members_as_percent_of_their_mean_size": null}}}]}